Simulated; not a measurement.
{"formula": "Ti6MnGe2", "space_group": "P-62m", "property": "magnetic ground state among collinear orders", "method": {"name": "r²SCAN", "program": "dft", "known_error": "On metals of V to Ni other than oxides and halides in our tests, it told rightly whether a magnet has a net moment or is an antiferromagnet in 82 of 96, made strong magnets' net moments 14% too large on average, and gave moments to 13 of 22 that have no magnetic order. Its competing phases and elements may have used any of our builds. Put on one zero, their energies agreed within 0.13 meV per atom in nine of ten, but about one magnetic run in fifty ended in another state."}, "notes": ["The moments are spins alone, and a site's is that within a sphere whose radius is about 0.4 of its atom's shortest bond.", "A label such as Ti1 counts that element's sites, in the structure's order.", "The polarisation is averaged over about 0.1 eV.", "Moments that are too large can reverse the polarisation's sign, as they do in iron.", "In our tests r²SCAN made most magnetic metals' net moments too large, a few by over half. A weak moment can be several times too large, and even a large one may not be real."], "caution": "Some of these results are doubtful; see the notes after them.", "values": {"magnetic_order": "ferromagnetic", "kind_of_order_is_decided_in_this_method": true, "net_moment_μB_per_formula_unit": 2.85, "magnetisation_T": 0.23, "site_moments_μB": {"Ti1": 0.15, "Ti2": 0.06, "Mn": 1.89}, "spin_polarisation_at_fermi_level_percent": 33, "list_of_orders": [{"order": "parallel spins", "energy_meV_per_magnetic_atom": 0}, {"order": "spins opposed in none of the Mn–Mn pairs at 3.38 Å and 1/3 at 7.01 Å", "energy_meV_per_magnetic_atom": 9.8}, {"order": "spins opposed in none of the Mn–Mn pairs at 3.38 Å and 2/3 at 7.01 Å", "energy_meV_per_magnetic_atom": 23}, {"order": "spins opposed in half of the Mn–Mn pairs at 3.38 Å and 2/3 at 7.01 Å", "energy_meV_per_magnetic_atom": 70}, {"order": "spins opposed in all of the Mn–Mn pairs at 3.38 Å and 2/3 at 7.01 Å", "energy_meV_per_magnetic_atom": 73}]}, "structure": {"cell": {"a": 7.008, "c": 3.377}, "sites": [["Ti", "3f", 0.405, 0, 0], ["Ti", "3g", 0.7511, 0, 0.5], ["Mn", "1a", 0, 0, 0], ["Ge", "2d", "1/3", "2/3", 0.5]], "relaxed_in": "r²SCAN", "starting_structure": "a guess, made by putting other elements into a known structure and scaling its cell"}, "ground_state": {"method": "r²SCAN", "program": "dft", "energy_above_hull_meV_per_atom": 52}, "notes_on_the_results": {"notes": ["By their coarse meshes of k-points, the list's energies can be several meV off.", "This is the lowest state found from 12 collinear starts. The list's distances and energies, per Mn, are from rougher runs with fewer k-points, on the structure relaxed from parallel spins. With the two compared states relaxed and with the full k-points, the best other state of short period (spins opposed in none of the pairs at 3.38 Å and 2/3 at 7.01 Å) lies 14.2 meV per Mn higher. An order that turns over less often, as with two layers up and two down, or unevenly, as with one spin in four, lies closer to parallel spins, at +7.1 meV per Mn with the full k-points, but isn't counted as the best other state. The list leaves out further states, from +74 up."]}}